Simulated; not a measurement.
{"formula": "PtZr6Br15", "space_group": "Im-3m", "property": "Bader charges", "method": {"name": "r²SCAN+rVV10, with Bader's analysis of the density", "program": "our DFT code", "known_error": "In our tests on over 100 crystals, our DFT code's and VASP's mean charges of an element differed by 0.01 e in the median, and by about 0.3 e at most, in perchlorates, where our DFT code's match a calculation with all the electrons."}, "notes": ["Sites are numbered by element in the order of the structure's list, and are given only where an element's atoms differ by 0.05 e or more.", "A Bader charge is not an oxidation state: in a salt it's usually smaller, and in an alloy it also counts how the atoms share the space.", "Our own script averages the atoms' charges, and gives any maximum of the density on a bond between two like atoms of a non-metal or metalloid to those atoms.", "Electrons between the atoms, as in an electride, count as an atom's unless the density has a maximum there.", "The values leave out spin–orbit coupling."], "values": {"mean_charges_e": {"Pt": -2.55, "Zr": 2.01, "Br": -0.64}, "charges_of_unlike_sites_e": {"Br1": -0.68, "Br2": -0.62}, "mean_basin_volumes_Å3": {"Pt": 29.1, "Zr": 13.7, "Br": 34.3}}, "structure": {"cell": {"a": 10.777}, "sites": [["Pt", "2a", 0, 0, 0], ["Zr", "12e", 0.2426, 0, 0], ["Br", "6b", 0, 0.5, 0.5], ["Br", "24h", 0, 0.2502, 0.2502]], "relaxed_in": "r²SCAN+rVV10", "starting_structure": "a guess, made by putting other elements into another crystal's structure, and relaxing or resizing it with learned potentials"}, "ground_state": {"method": "r²SCAN+rVV10", "program": "our DFT code", "energy_above_hull_meV_per_atom": 7, "magnetic_order": "none"}, "notes_on_the_results": {"notes": ["The remaining notes are on the crystal's structure and ground state.", "The ground state's Fermi level lies about 0.1 eV above a gap of about 1.1 eV, with 1 electron between them for every 22 atoms."]}, "run_times": {"this_property": ["Our DFT code, r²SCAN+rVV10 single point with Bader charges (22 atoms, 6×6×6 k-mesh): 63 s on 16 vCPUs (Intel Xeon)."]}}